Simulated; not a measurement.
{"formula": "K3As2Br9", "space_group": "P6_3/m", "property": "phonon spectrum", "method": {"name": "harmonic phonons by finite displacements in r²SCAN+rVV10", "program": "Our DFT code for the forces and phonopy 4.13 for the interpolation, with our own scripts for the force constants and sums", "known_error": "In our tests of r²SCAN, 11 of 136 crystals with a measured structure had an imaginary mode, and in 7 crystals whose lowest mode was at 20i to 73i cm⁻¹, VASP's lay within 9 cm⁻¹ of it."}, "notes": ["The force constants are from frozen waves at 4 distinct wavevectors, on a superlattice that is at least 14 Å across.", "The LO–TO splitting is from Born charges and ε∞ found by perturbation theory in our DFT code with r²SCAN.", "The optical frequencies at Γ are without the shift of the longitudinal modes.", "The zone's boundary is listed only where a wave doubles the cell.", "The dispersion's lines are in the reciprocal axes of the conventional cell, and run from Γ up to the wave that doubles the primitive cell. A point with * is interpolated, which is least sure for the lowest branches, and can make a real mode imaginary. At ζ = 0 the longitudinal modes have their shift for that direction.", "A negative frequency is an imaginary one.", "The remaining notes are on the crystal's structure and ground state.", "The gap of a halide in r²SCAN+rVV10 is typically 25 to 35% too narrow, by our tests."], "caution": "Some of these results are doubtful; see the notes after them.", "structure": {"cell": {"a": 7.462, "c": 18.176}, "sites": [["K", "2a", 0, 0, 0.25], ["K", "4f", "1/3", "2/3", 0.0906], ["As", "4f", "1/3", "2/3", 0.6529], ["Br", "6h", 0.0106, 0.4455, 0.25], ["Br", "12i", 0.1202, 0.3453, 0.5802]], "relaxed_in": "r²SCAN+rVV10", "starting_structure": "a guess, made by putting other elements into another crystal's structure, and relaxing or resizing it with learned potentials"}, "values": {"has_imaginary_modes": true, "most_imaginary_frequency_cm-1": -16, "most_imaginary_at": "M", "highest_frequency_cm-1": 248, "optical_frequencies_at_gamma_cm-1": [-7, -7, 12, 12, 15, 15, 16, 16, 33, 33, 39, 39, 40, 43, 48, 48, 49, 54, 56, 62, 65, 65, 65, 65, 67, 70, 71, 72, 72, 73, 73, 75, 75, 76, 76, 78, 78, 79, 79, 80, 80, 88, 88, 90, 90, 95, 99, 99, 101, 103, 103, 105, 105, 109, 109, 111, 111, 111, 111, 112, 112, 126, 130, 130, 133, 133, 147, 150, 152, 183, 183, 195, 195, 200, 205, 205, 216, 216, 239, 245, 246], "highest_longitudinal_frequency_at_gamma_cm-1": 247, "frequencies_at_zone_boundary_cm-1": {"M": [-16, 12, 14, 16, 16, 21, 22, 24, 25, 30, 34, 35, 36, 38, 39, 43, 44, 44, 45, 49, 50, 50, 52, 55, 58, 61, 62, 62, 66, 67, 68, 71, 72, 72, 73, 73, 76, 77, 81, 81, 81, 82, 88, 88, 90, 90, 91, 93, 93, 96, 96, 97, 104, 104, 105, 106, 106, 107, 111, 111, 111, 111, 118, 118, 126, 130, 132, 134, 139, 140, 145, 147, 183, 190, 190, 194, 201, 208, 219, 219, 224, 226, 232, 248], "A": [-8, -8, -8, -8, 14, 14, 14, 14, 15, 15, 26, 26, 37, 37, 37, 37, 43, 43, 54, 54, 60, 60, 65, 65, 65, 65, 68, 68, 72, 72, 72, 72, 72, 72, 76, 76, 76, 76, 77, 77, 79, 79, 79, 79, 89, 89, 89, 89, 99, 99, 100, 100, 104, 104, 104, 104, 110, 110, 110, 110, 111, 111, 111, 111, 132, 132, 132, 132, 145, 145, 151, 151, 188, 188, 188, 188, 212, 212, 212, 212, 238, 238, 246, 246], "L": [-7, -7, 16, 16, 17, 17, 25, 25, 27, 27, 31, 31, 36, 36, 41, 41, 45, 45, 48, 48, 50, 50, 54, 54, 60, 60, 63, 63, 65, 65, 68, 68, 72, 72, 73, 73, 77, 77, 80, 80, 84, 84, 87, 87, 91, 91, 93, 93, 93, 93, 96, 96, 104, 104, 105, 105, 107, 107, 110, 110, 111, 111, 118, 118, 128, 128, 133, 133, 140, 140, 146, 146, 188, 188, 194, 194, 201, 201, 215, 215, 227, 227, 242, 242]}, "dispersion_cm-1": {"(ζ, 0, 0)": {"ζ = 0": [-7, -7, 0, 0, 0, 12, 12, 15, 15, 16, 16, 33, 33, 39, 39, 40, 43, 48, 48, 49, 54, 56, 62, 65, 65, 65, 65, 67, 70, 71, 72, 72, 73, 75, 75, 76, 76, 76, 78, 78, 79, 79, 80, 88, 88, 88, 90, 90, 95, 99, 99, 101, 103, 105, 105, 106, 109, 109, 111, 111, 111, 112, 112, 116, 126, 130, 130, 133, 138, 147, 150, 152, 183, 183, 195, 195, 200, 205, 205, 216, 239, 245, 246, 247], "ζ = 1/4*": [-11, 10, 11, 12, 14, 17, 19, 21, 23, 26, 28, 32, 34, 37, 37, 38, 46, 46, 47, 48, 51, 53, 55, 58, 62, 63, 63, 63, 64, 67, 70, 72, 72, 73, 74, 76, 76, 77, 79, 82, 82, 86, 87, 87, 89, 89, 89, 94, 95, 95, 96, 96, 103, 105, 106, 107, 107, 109, 110, 111, 111, 112, 114, 117, 126, 131, 133, 135, 137, 138, 150, 151, 183, 185, 195, 196, 199, 207, 216, 217, 227, 235, 239, 248], "ζ = 1/2": [-16, 12, 14, 16, 16, 21, 22, 24, 25, 30, 34, 35, 36, 38, 39, 43, 44, 44, 45, 49, 50, 50, 52, 55, 58, 61, 62, 62, 66, 67, 68, 71, 72, 72, 73, 73, 76, 77, 81, 81, 81, 82, 88, 88, 90, 90, 91, 93, 93, 96, 96, 97, 104, 104, 105, 106, 106, 107, 111, 111, 111, 111, 118, 118, 126, 130, 132, 134, 139, 140, 145, 147, 183, 190, 190, 194, 201, 208, 219, 219, 224, 226, 232, 248]}, "(ζ, ζ, 0)": {"ζ = 0": [-7, -7, 0, 0, 0, 12, 12, 15, 15, 16, 16, 33, 33, 39, 39, 40, 43, 48, 48, 49, 54, 56, 62, 65, 65, 65, 65, 67, 70, 71, 72, 72, 73, 75, 75, 76, 76, 76, 78, 78, 79, 79, 80, 88, 88, 88, 90, 90, 95, 99, 99, 101, 103, 105, 105, 106, 109, 109, 111, 111, 111, 112, 112, 116, 126, 130, 130, 133, 138, 147, 150, 152, 183, 183, 195, 195, 200, 205, 205, 216, 239, 245, 246, 247], "ζ = 1/3*": [-8, 12, 19, 21, 21, 21, 21, 24, 28, 30, 30, 33, 33, 35, 39, 39, 41, 41, 48, 48, 48, 50, 50, 55, 55, 57, 60, 61, 63, 63, 73, 73, 74, 74, 76, 76, 80, 80, 84, 84, 85, 86, 86, 86, 87, 89, 89, 93, 93, 95, 95, 96, 104, 104, 104, 104, 106, 109, 111, 112, 112, 113, 115, 115, 127, 127, 130, 134, 140, 140, 146, 146, 187, 187, 188, 199, 199, 215, 219, 221, 221, 229, 229, 240], "ζ = 1/2": [-16, 12, 14, 16, 16, 21, 22, 24, 25, 30, 34, 35, 36, 38, 39, 43, 44, 44, 45, 49, 50, 50, 52, 55, 58, 61, 62, 62, 66, 67, 68, 71, 72, 72, 73, 73, 76, 77, 81, 81, 81, 82, 88, 88, 90, 90, 91, 93, 93, 96, 96, 97, 104, 104, 105, 106, 106, 107, 111, 111, 111, 111, 118, 118, 126, 130, 132, 134, 139, 140, 145, 147, 183, 190, 190, 194, 201, 208, 219, 219, 224, 226, 232, 248]}, "(0, 0, ζ)": {"ζ = 0": [-7, -7, 0, 0, 0, 12, 12, 15, 15, 16, 16, 33, 33, 39, 39, 40, 43, 48, 49, 54, 56, 62, 64, 65, 65, 65, 65, 70, 71, 72, 72, 72, 73, 73, 75, 75, 76, 76, 78, 78, 79, 79, 80, 80, 88, 88, 90, 90, 99, 99, 100, 101, 103, 103, 105, 105, 109, 109, 111, 111, 111, 111, 112, 112, 130, 130, 133, 133, 143, 147, 150, 152, 183, 183, 195, 195, 205, 205, 216, 216, 238, 239, 245, 246], "ζ = 1/4*": [-9, -9, 6, 6, 10, 10, 12, 16, 16, 16, 16, 34, 34, 37, 38, 38, 41, 46, 53, 54, 57, 63, 64, 65, 65, 65, 65, 70, 71, 72, 72, 72, 72, 72, 75, 75, 76, 76, 78, 78, 79, 79, 79, 79, 88, 88, 89, 89, 99, 99, 100, 101, 103, 103, 105, 105, 109, 109, 110, 110, 111, 111, 112, 112, 131, 131, 133, 133, 144, 146, 150, 152, 184, 184, 192, 192, 208, 208, 215, 215, 238, 239, 245, 246], "ζ = 7/24*": [-9, -9, 4, 4, 11, 11, 14, 16, 16, 16, 17, 35, 35, 35, 38, 38, 41, 45, 53, 54, 58, 62, 65, 65, 65, 65, 65, 70, 71, 72, 72, 72, 72, 72, 75, 75, 76, 76, 77, 78, 79, 79, 79, 79, 88, 88, 89, 89, 99, 99, 99, 100, 103, 103, 105, 105, 109, 109, 110, 110, 111, 111, 112, 112, 131, 131, 133, 133, 144, 146, 150, 151, 185, 185, 192, 192, 209, 209, 215, 215, 238, 239, 245, 246], "ζ = 1/2": [-8, -8, -8, -8, 14, 14, 14, 14, 15, 15, 26, 26, 37, 37, 37, 37, 43, 43, 54, 54, 60, 60, 65, 65, 65, 65, 68, 68, 72, 72, 72, 72, 72, 72, 76, 76, 76, 76, 77, 77, 79, 79, 79, 79, 89, 89, 89, 89, 99, 99, 100, 100, 104, 104, 104, 104, 110, 110, 110, 110, 111, 111, 111, 111, 132, 132, 132, 132, 145, 145, 151, 151, 188, 188, 188, 188, 212, 212, 212, 212, 238, 238, 246, 246]}}, "density_of_states": {"bin_width_cm-1": 20, "percent_of_modes": [6, 11, 11, 16, 16, 14, 7, 3, 0, 6, 4, 4, 1], "percent_imaginary": 1.1}, "mean_frequency_cm-1": null, "zero_point_energy_meV_per_atom": null, "vibrational_entropy_J_per_K_mol_atoms": null, "isochoric_heat_capacity_J_per_K_mol_atoms": null}, "ground_state": {"method": "r²SCAN+rVV10", "program": "our DFT code", "energy_above_hull_meV_per_atom": 0, "magnetic_order": "none"}, "notes_on_the_results": {"notes": ["There are imaginary modes at 4 of the 4 wavevectors that were calculated. The lowest calculated mode is 16i cm⁻¹ at M. It has 83% of its kinetic energy on Br. Br moves furthest. So the crystal would probably distort at 0 K, unless zero-point motion prevents it. Heat can make such a structure stable, which harmonic phonons can't show.", "The sums over the modes don't count as values, since they need every mode to be real. With every imaginary mode, which is 1.1% of all, taken as a real one of the same size, the sums over the zone give a mean frequency of 95 cm⁻¹, a zero-point energy of 17.6 meV per atom, and at 298 K an entropy of 50.8 and a heat capacity of 24.4 J/(K·mol of atoms). The lowest gap in the spectrum runs from 119 to 126 cm⁻¹."]}, "run_times": {"this_property": ["Our DFT code, r²SCAN+rVV10 single point, 68 runs: from 12 s (28 atoms, 32 k-points) to 1.8 min (56 atoms, 16 k-points) on 16 vCPUs (Intel Xeon), summing to 60 min.", "Our DFT code, r²SCAN DFPT permittivity and Born charges with their ground state (28 atoms, 32 k-points, further k-points of its own for the field's response): 81 s on 16 vCPUs (Intel Xeon).", "phonopy, phonon spectrum and thermal properties from given force constants (28 atoms): 5 s on 4 vCPUs (AMD EPYC).", "phonopy, phonon density of states from given force constants (28 atoms): 2 s on 4 vCPUs (AMD EPYC).", "phonopy, phonon dispersion from given force constants (28 atoms): 1 s on 4 vCPUs (AMD EPYC).", "Together these used 16 vCPU-hours."]}}